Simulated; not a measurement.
{"material": "Fm-3m Co₂MnGa(100) on Pm-3m BaZrO₃(100)", "family": "metals on semiconductors and insulators", "design": {"substrate": "BaZrO3", "film": "Co2MnGa", "fit": 1}, "method": "One abrupt interface between two stoichiometric slabs in vacuum, at 0 K, with the film strained to the substrate. Indices are on the axes of each space group's standard setting. Each crystal was relaxed beforehand in r²SCAN+rVV10 in VASP. The learned potential PET-MAD ranked its faces and endings, and with D3 chose the arrangement, and but for magnetic metals and some other magnets set the film's thinning and inner displacements and each slab's far face, which DFT holds as they are. r²SCAN+rVV10 in our DFT code (PAW, 480 eV, dipole correction) relaxed up to 6 Å on each side of the interface, and the same atoms of each slab alone, for up to three pairs of endings. The values are those of the pair with the highest work of separation less the cost of its two cuts, which is the potential's less what the bare slabs gain in DFT. Band edges are those of the unstrained bulk crystals in HSE06, plus any spin–orbit shift from r²SCAN in VASP, lined up by the atoms' potentials in each slab's middle, and followed to the interface along any field there.", "check_against_measurements": {"summary": "The barriers were compared with published measurements on 249 pairs, whatever face was measured and with a pair's two barriers related by its measured gap, and were 0.45 eV off for electrons and 0.53 for holes (root mean square), with the largest misses on wide gaps. Their differences between two substrates under one metal beat predicting none, though for electrons only narrowly without the gaps of over 5 eV, but those between two metals on one substrate didn't: they were 0.44 eV off against 0.38, though 70% of those measured at 0.2 eV or more had the right sign. The works were compared with those of 62 pairs, mostly from liquid drops on ceramics or glass and then raised by 28% (the median by which the solid metals' calculated surface energies exceed their liquids' measured surface tensions), and were 0.76 J/m² too high on average, most of all on nitrides, SiC and diamond, and their differences were worse than predicting none (1.04 against 0.54 J/m²). The dipole is unchecked. Where two metals' barriers were calculated to differ by 0.65 eV or more, the measured difference was typically a third of that, so a ranking of metals is the calculation's, and may not hold in real contacts. The 25 electron barriers that were calculated at 0.6 eV or less, with 1.5 eV or more for holes, were 0.5 eV too low on average. About a fifth of the library was added after this comparison: most of its magnets, ordered alloys and semimetals, every crystal of over 24 atoms, and those with Pr, Nd or a noble gas. Eleven electron barriers with those metals, seven of them Cr's, were then 0.77 eV off, or 0.43 without Cr on BN, which was 2.2 eV too low. Three more were stopped unfinished.", "properties": {"electron barrier": {"bar": "missed, with an error in a change of substrate of 0.63 eV, against a bar of 0.40 and 1.31 for predicting no change", "least_change_taken_as_resolved": "0.65 eV"}, "hole barrier": {"bar": "missed, with an error in a change of substrate of 0.80 eV, against a bar of 0.40 and 1.71 for predicting no change", "least_change_taken_as_resolved": "0.8 eV"}}, "failed": {"a barrier's change between two metals on one substrate": "an error of 0.44 eV, against a bar of 0.40 and 0.38 for predicting no change", "work of separation": "an error in a change of 1.04 J/m², against a bar of 0.45 and 0.54 for predicting no change"}}, "known_limit": "Against measurements of liquid metals on crystals with a gap, this method's works of separation did worse than predicting no change. They are those of ideal, clean faces, and can be many times the measured ones, above all on diamond, SiC and nitrides.", "warnings": ["r²SCAN often makes a magnetic metal's moments too large, as it may Co₂MnGa's.", "Nothing tests how far the two crystals would react in time, or whether this interface could be grown. Other faces, endings or oxygen contents can give very different values."], "substrate": {"formula": "BaZrO3", "space_group": "Pm-3m", "lattice_lengths_A": [4.195, 4.195, 4.195], "face": "(100)", "cells_in_the_ending": 1, "outer_planes_before_relaxing": "ZrO₂, BaO at 2.1 Å", "on_the_relaxed_bare_face": "each element's outermost atom lies at a depth of 0.0 Å for O, 0.0 Å for Zr and 1.9 Å for Ba", "hse06_gap_eV": 4.68, "r2scan_rvv10_gap_without_spin_orbit_coupling_eV": 3.74, "spin_orbit_coupling_included": true, "bare_ionisation_energy_eV": 6.45, "bare_electron_affinity_eV": 1.77}, "film": {"formula": "Co2MnGa", "space_group": "Fm-3m", "lattice_lengths_A": [5.66, 5.66, 5.66], "face": "(100)", "cells_in_the_ending": 1, "outer_planes_before_relaxing": "Co₂, MnGa at 1.4 Å, Co₂ at 2.8 Å", "on_the_relaxed_bare_face": "each element's outermost atom lies at a depth of 0.0 Å for Co, 1.5 Å for Mn and 1.5 Å for Ga", "note": "The lattice lengths are the unstrained crystal's, and the bare levels the strained film's.", "bare_work_function_eV": 4.23}, "fit": "1 cell of Co₂MnGa(100) on 1 of BaZrO₃(100), with [01-1] along [010], in 17.6 Å² and 45 atoms; the film is strained by +4.8% and +4.8% in the plane and −5.3% along its normal", "values": {"electron_barrier_eV": 1.59, "hole_barrier_eV": 3.08, "work_of_separation_J_per_m2": 3.01, "shortest_distance_across_A": 1.93, "interface_dipole_eV": 0.87}, "standard_errors": {}, "definitions": {"electron_barrier_eV": "The substrate's conduction edge less the Fermi level.", "hole_barrier_eV": "The Fermi level less the substrate's valence edge.", "work_of_separation_J_per_m2": "The energy to part the interface into two relaxed slabs, with the film still strained.", "shortest_distance_across_A": "The shortest distance between an atom of the substrate and one of the film.", "interface_dipole_eV": "How far joining raises the film's levels against the substrate's, from where a common vacuum level puts them."}, "search": ["the learned potential PET-MAD, with D3's dispersion, relaxed 32 placings of 4 pairs of endings, and has a work of separation of 2.89 J/m² for this one", "BaZrO₃ ends, before relaxing and in one cell of its face, in ZrO₂, BaO at 2.1 Å", "Co₂MnGa ends, before relaxing and in one cell of its face, in Co₂, MnGa at 1.4 Å, Co₂ at 2.8 Å", "the potential has no spin, and was given Ni in place of Co and Cr in place of Mn", "in the search, magnetic Co₂MnGa kept its bulk's structure throughout"], "other_endings": ["in the same DFT with Co₂MnGa ending in MnGa, Co₂ at 1.4 Å, MnGa at 2.8 Å, which ranks 1.49 J/m² behind: electron barrier 0.76 eV, hole barrier 3.92 eV, dipole +1.33 eV and work of separation 1.55 J/m², with a bare work function of 3.85 eV for Co₂MnGa and Mn–O nearest across (its joined cell's furthest atom, of Co, moved 0.15 Å)"], "bonding": "shortest distance across 1.93 Å (Co–O, the film's atom first); contacts within 1.17 times their covalent radii and 0.7 Å of both atoms' shortest: Co–O 11.4 per nm² at 1.93 Å, Mn–Zr 5.7 per nm² at 3.19 Å", "magnetism": ["bulk Co₂MnGa is ferromagnetic, with 0.8 µB on Co and 3.0 µB on Mn and 4.4 µB for each formula unit, which came lowest from 10 collinear starts in VASP's r²SCAN before it was relaxed, by 36 meV for each magnetic atom; longer and non-collinear orders weren't tried, and the real crystal's may differ", "in our DFT code's spheres, which differ from VASP's, its magnetic atoms nearest the interface have 1.7 µB on Co, against 2.0 to 2.1 µB on Co at the bare face; inside the slab they have 3.1 µB on Mn and 1.0 µB on Co", "with spins started as in the bulk, the joined cell has 26.3 µB, and its parts 28.0"], "moments_of_the_structures_atoms_bohr_magnetons": [0.0, 0.0, 0.0, -0.0, -0.0, 0.0, -0.0, -0.0, 0.0, 0.0, -0.0, -0.0, -0.0, 0.0, 0.0, -0.0, -0.0, -0.0, 0.0, 0.0, 0.0, -0.01, -0.07, 0.04, 0.04, 3.82, -0.09, 1.18, 1.18, 3.06, -0.08, 0.98, 0.98, 3.06, -0.08, 0.96, 0.96, 3.08, -0.08, 0.98, 0.98, 3.23, -0.09, 1.68, 1.68], "structure": {"cell_A": [[4.195, 0.0, 0.0], [0.0, 4.195, 0.0], [0.0, 0.0, 46.08]], "symbols": "Ba O Zr O O Ba O Zr O O Ba O Zr O O Ba O Zr O O Ba O Zr O O Mn Ga Co Co Mn Ga Co Co Mn Ga Co Co Mn Ga Co Co Mn Ga Co Co", "substrate_atoms": 25, "positions_from_the_learned_potential_A": [[0.01, 0.0, 6.82], [2.09, 2.09, 6.67], [2.1, 2.1, 8.71], [4.19, 2.09, 8.74], [2.1, 4.19, 8.74], [0.0, 4.19, 10.88], [2.1, 2.1, 10.86], [2.1, 2.1, 12.95], [0.0, 2.1, 12.95], [2.1, 0.0, 12.95], [0.0, 0.0, 15.05], [2.1, 2.1, 15.05], [2.1, 2.1, 17.15], [0.0, 2.1, 17.15], [2.1, 0.0, 17.15], [0.0, 0.0, 19.24], [2.1, 2.1, 19.24], [2.1, 2.1, 21.32], [0.0, 2.1, 21.34], [2.1, 0.0, 21.34], [4.19, 4.19, 23.42], [2.1, 2.1, 23.43], [2.1, 2.1, 25.51], [0.0, 2.1, 25.42], [2.1, 0.0, 25.42], [2.1, 2.1, 39.41], [4.19, 0.0, 39.41], [2.1, 0.0, 38.07], [4.19, 2.1, 38.07], [4.19, 0.0, 36.73], [2.1, 2.1, 36.73], [4.19, 2.1, 35.39], [2.1, 0.0, 35.39], [2.1, 2.1, 34.05], [4.19, 0.0, 34.05], [2.1, 0.0, 32.71], [4.19, 2.1, 32.71], [4.19, 0.0, 31.37], [2.1, 2.1, 31.37], [4.19, 2.1, 30.03], [2.1, 0.0, 30.03], [2.1, 2.1, 28.69], [4.19, 0.0, 28.69], [2.1, 0.0, 27.35], [4.19, 2.1, 27.35]], "relaxed_positions_A": [[0.01, 0.0, 6.82], [2.09, 2.09, 6.67], [2.1, 2.1, 8.71], [4.19, 2.09, 8.74], [2.1, 4.19, 8.74], [0.0, 4.19, 10.88], [2.1, 2.1, 10.86], [2.1, 2.1, 12.95], [0.0, 2.1, 12.95], [2.1, 0.0, 12.95], [0.0, 0.0, 15.05], [2.1, 2.1, 15.05], [2.1, 2.1, 17.15], [0.0, 2.1, 17.15], [2.1, 0.0, 17.15], [0.0, 0.0, 19.24], [2.1, 2.1, 19.24], [2.1, 2.1, 21.34], [0.0, 2.1, 21.33], [2.1, 0.0, 21.33], [4.19, 4.19, 23.43], [2.1, 2.1, 23.43], [2.1, 2.1, 25.52], [0.0, 2.1, 25.43], [2.1, 0.0, 25.43], [2.1, 2.1, 39.45], [4.19, 0.0, 39.45], [2.1, 0.0, 38.11], [4.19, 2.1, 38.11], [4.19, 0.0, 36.77], [2.1, 2.1, 36.77], [4.19, 2.1, 35.43], [2.1, 0.0, 35.43], [2.1, 2.1, 34.09], [4.19, 0.0, 34.09], [2.1, 0.0, 32.75], [4.19, 2.1, 32.75], [4.19, 0.0, 31.41], [2.1, 2.1, 31.4], [4.19, 2.1, 30.04], [2.1, 0.0, 30.04], [2.1, 2.1, 28.7], [4.19, 0.0, 28.75], [2.1, 0.0, 27.36], [4.19, 2.1, 27.36]], "largest_force_eV_per_A": 0.017}, "run_times": ["structure search with the learned potential PET-MAD and D3 (45 atoms): 116 s on 16 vCPUs (AMD EPYC).", "r²SCAN+rVV10 potentials and edges of a bulk crystal in our DFT code (5 atoms): 5 s on 16 vCPUs (AMD EPYC).", "HSE06 band edges of a bulk crystal in our DFT code (5 atoms): 5 s on 16 vCPUs (AMD EPYC).", "r²SCAN+rVV10 relaxation of a slab in our DFT code, 4 runs (20 to 45 atoms): 17 to 271 s each on 16 vCPUs (AMD EPYC).", "r²SCAN+rVV10 single point of a slab in our DFT code, 5 runs (20 to 45 atoms): 24 to 227 s each on 16 vCPUs (AMD EPYC).", "r²SCAN+rVV10 relaxation of a slab in our DFT code (45 atoms): 1,509 s on 16 vCPUs (AMD EPYC)."]}